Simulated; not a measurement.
{"formula": "SrAgP2O7", "space_group": "P2_1/c", "property": "Bader charges", "method": {"name": "r²SCAN, with Bader's analysis of the density", "program": "our DFT code", "known_error": "In our tests on over 100 crystals, our DFT code's and VASP's mean charges of an element differed by 0.01 e in the median, and by about 0.3 e at most, in perchlorates, where our DFT code's match a calculation with all the electrons."}, "notes": ["Sites are numbered by element in the order of the structure's list, and are given only where an element's atoms differ by 0.05 e or more.", "A Bader charge is not an oxidation state: in a salt it's usually smaller, and in an alloy it also counts how the atoms share the space.", "Our own script averages the atoms' charges, and gives any maximum of the density on a bond between two like atoms of a non-metal or metalloid to those atoms.", "The remaining notes are on the crystal's structure and ground state.", "r²SCAN can choose the wrong magnetic order, or give one to a crystal that really has none."], "caution": "The crystal's structure or ground state is in some doubt; see the notes after the results.", "values": {"mean_charges_e": {"Ag": 1.11, "Sr": 1.73, "P": 3.86, "O": -1.51}, "charges_of_unlike_sites_e": {"O1": -1.46, "O2": -1.45, "O3": -1.47, "O4": -1.6, "O5": -1.46, "O6": -1.57, "O7": -1.55}, "mean_basin_volumes_Å3": {"Ag": 15.8, "Sr": 17.1, "P": 2.8, "O": 15.3}}, "structure": {"cell": {"a": 5.534, "b": 8.405, "c": 13.769, "beta": 113.57}, "sites": [["Ag", "4e", 0.1778, 0.1435, 0.3935], ["Sr", "4e", 0.4916, 0.6613, 0.7761], ["P", "4e", 0.0903, 0.5397, 0.3391], ["P", "4e", 0.1778, 0.7008, 0.9851], ["O", "4e", 0.0068, 0.1297, 0.8492], ["O", "4e", 0.1127, 0.1643, 0.5387], ["O", "4e", 0.1642, 0.1288, 0.2297], ["O", "4e", 0.1933, 0.6147, 0.4559], ["O", "4e", 0.265, 0.6084, 0.9079], ["O", "4e", 0.3065, 0.5558, 0.2992], ["O", "4e", 0.3615, 0.6832, 0.0993]], "relaxed_in": "r²SCAN", "starting_structure": "a guess, made by putting other elements into another crystal's structure, and relaxing or resizing it with learned potentials"}, "ground_state": {"method": "r²SCAN", "program": "our DFT code", "energy_above_hull_meV_per_atom": 0, "magnetic_order": "antiferromagnetic"}, "notes_on_the_results": {"notes": ["The remaining notes are on the crystal's structure and ground state.", "Without a U, the gap in r²SCAN of a compound with moments on an open d shell can be several times too narrow."]}, "run_times": {"this_property": ["Our DFT code, r²SCAN single point with Bader charges (44 atoms, 72 k-points, spin-polarised): 1.9 min on 16 vCPUs (AMD EPYC)."]}}